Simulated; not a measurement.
{"series": "Adsorption of compounds of Mo on diamond(100)-(2×1), with one H on each dimer atom", "what_changes": "the ligands", "about": "These values are gathered from the members' own records, and the series may have further members that aren't given here. A pair of members is compared in the methods that have both. The methods disagree on it if two put it in opposite orders, each by more than any stated margin, and it's otherwise too close to tell if one is within that margin. Signs are counted likewise. A percentage is null where the mean size is within the margin. Agreement between methods doesn't show that they're right.", "quantities": [{"quantity": "adsorption energy, in eV", "methods_and_checks": ["Plane-wave PAW DFT, with one adsorbate in a periodic slab's cell. A learned potential proposed the poses, r²SCAN+rVV10 relaxed the best, and the other functionals took its lowest structure, which they relaxed again on metals and left as it was elsewhere, so another form may be lower in them. Each value is for the lowest structure found in which the adsorbate stays whole, counted from the clean slab and the free adsorbate, and is negative for binding. A member that reacted in every start, or in effect in its lowest structure, is missing. Reactions weren't searched for and no barrier was calculated, so a member with no remark on a lower product may be only metastable too. Members can also differ in their cell, as each one's coverage shows, and unlike surfaces in their slab's thickness and in how fully they're ended."], "members": [{"member": "MoO2Cl2", "note": "1.0 per nm²; no bond to the surface; its class is unchecked against measurements", "r²SCAN+rVV10": -0.38, "rev-vdW-DF2": -0.31, "RPBE-D3": -0.38, "HSE06-D3": -0.46, "ωB97M-V": -0.44}, {"member": "MoOCl4", "note": "1.0 per nm²; no bond to the surface; on a denser k-mesh than usual; this state may have a partly filled band, so its energy may depend more than usual on the coverage; its class is unchecked against measurements; its own record has a doubt", "r²SCAN+rVV10": -0.93, "rev-vdW-DF2": -0.77, "RPBE-D3": -0.92}, {"member": "MoCl5", "note": "1.0 per nm²; no bond to the surface; on a denser k-mesh than usual; this state may have a partly filled band, so its energy may depend more than usual on the coverage; its class is unchecked against measurements; its own record has a doubt", "r²SCAN+rVV10": -0.75, "rev-vdW-DF2": -0.6, "RPBE-D3": -0.73}, {"member": "MoF6", "note": "1.0 per nm²; no bond to the surface; its class is unchecked against measurements; its own record has a doubt", "r²SCAN+rVV10": -0.56, "rev-vdW-DF2": -0.46, "RPBE-D3": -0.56, "HSE06-D3": -0.41}, {"member": "Mo(CO)6", "note": "1.0 per nm²; no bond to the surface; its class is unchecked against measurements", "r²SCAN+rVV10": -0.38, "rev-vdW-DF2": -0.29, "RPBE-D3": -0.37, "HSE06-D3": -0.42, "ωB97M-V": -0.44}, {"member": "Mo(C6H6)2", "note": "1.0 per nm²; no bond to the surface; its class is unchecked against measurements", "r²SCAN+rVV10": -0.51, "rev-vdW-DF2": -0.42, "RPBE-D3": -0.49, "HSE06-D3": -0.54, "ωB97M-V": -0.63}, {"member": "Mo(NMe2)4", "note": "1.0 per nm²; no bond to the surface; its class is unchecked against measurements", "r²SCAN+rVV10": -0.63, "rev-vdW-DF2": -0.53, "RPBE-D3": -0.61, "HSE06-D3": -0.67, "ωB97M-V": -0.75}], "agreement": {"margin": 0.05, "all methods": {"on_each_member's_sign": {"agree": 7, "disagree": 0}, "on_each_pair's_order": {"agree": 16, "disagree": 1, "too_close_to_tell": 4}}, "rev-vdW-DF2 against r²SCAN+rVV10": {"on_each_member's_sign": {"agree": 7, "disagree": 0}, "on_each_pair's_order": {"agree": 19, "disagree": 0, "too_close_to_tell": 2}, "mean_difference": 0.109, "mean_absolute_difference_as_percent_of_the_mean_size": 18.4, "mean_absolute_difference_in_changes_between_members_as_percent_of_their_mean_size": 15.9}, "RPBE-D3 against r²SCAN+rVV10": {"on_each_member's_sign": {"agree": 7, "disagree": 0}, "on_each_pair's_order": {"agree": 18, "disagree": 0, "too_close_to_tell": 3}, "mean_difference": 0.0114, "mean_absolute_difference_as_percent_of_the_mean_size": 1.9, "mean_absolute_difference_in_changes_between_members_as_percent_of_their_mean_size": 4.4}, "HSE06-D3 against r²SCAN+rVV10": {"on_each_member's_sign": {"agree": 5, "disagree": 0}, "on_each_pair's_order": {"agree": 6, "disagree": 0, "too_close_to_tell": 4}, "mean_difference": -0.008, "mean_absolute_difference_as_percent_of_the_mean_size": 13.8, "mean_absolute_difference_in_changes_between_members_as_percent_of_their_mean_size": 69.1}, "ωB97M-V against r²SCAN+rVV10": {"on_each_member's_sign": {"agree": 4, "disagree": 0}, "on_each_pair's_order": {"agree": 5, "disagree": 0, "too_close_to_tell": 1}, "mean_difference": -0.09, "mean_absolute_difference_as_percent_of_the_mean_size": 18.9, "mean_absolute_difference_in_changes_between_members_as_percent_of_their_mean_size": 27.3}}}]}